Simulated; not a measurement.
{"property": "migration barrier, by several methods", "host": "AlAs", "host_structure": "zinc-blende", "defect": "interstitial Ar", "charge": 0, "unpaired_electrons": 0, "definition": "The highest point of the lowest path that was found on which the guest can travel without end in at least one direction, counted from the defect's lowest form (a form is a relaxed local minimum), at a fixed charge and spin. As for diffusion in equilibrium, the path needn't pass through that form, though a guest that starts there has to get out of it first. The guest may take a host atom's site while that atom stays beside it (within 3.3 Å for the lowest form, unless the path has a lower one, and about 4.7 Å on the way, or 0.3 Å more in the larger cell). It leaves out the energy to form the defect, and any trapping at others. That path is r²SCAN's, for travel in all three dimensions. Only this charge was tried. It needn't be the stable one at a given Fermi level.", "in_every_method": "The structures are r²SCAN's, in fixed supercells on the host's r²SCAN lattice, and the other methods' values are at those. A method shares the doubts of those that it builds on. There is no zero-point, thermal or spin–orbit term, and the two functionals have no added dispersion term. The values are for supercells with no spin polarisation, and a state with opposite moments on two parts of the defect can be lower.", "check_against_measurements": "The measured barriers were of guests and vacancies, mostly in silicon, all under 2.1 eV, and none of a halogen. RPA+ and CCSD(T) came no nearer than r²SCAN. The search can miss a lower form or path, which no later method would mend, and a measured barrier can include trapping or be along a harder direction.", "methods": [{"method": "r²SCAN", "program": "dft", "how": "Plane-wave PAW DFT, on the host's r²SCAN lattice, with the supercell fixed and all atoms free. Forms were relaxed from many starts and joined by climbing-image elastic bands, in r²SCAN at 420 eV, in 64 sites with 2×2×2 k-points. The search then went on from its low forms and hops in 216 sites with one mean-value k-point. In all it took 49 relaxations and 27 bands in r²SCAN. r²SCAN's barrier is from single points on the deciding structures, at 520 eV with 2×2×2 k-points. Those runs were made earlier, and aren't among the times below.", "known_error": "It missed 20 measured barriers in covalent semiconductors by 0.11 eV on average (at worst 0.75 too low).", "barrier_eV": 1.16}, {"method": "HSE06", "program": "dft", "how": "r²SCAN's value, plus the change from r²SCAN to HSE06 in self-consistent single points, in 64 sites at 520 eV with 2×2×2 k-points.", "known_error": "It missed 20 measured barriers in covalent semiconductors by 0.14 eV on average (at worst 0.76 too low).", "barrier_eV": 1.17}, {"method": "RPA+ on r²SCAN's orbitals", "program": "dft", "how": "r²SCAN's value, plus the change from r²SCAN to exact exchange with random-phase correlation and a local short-range correction, evaluated once on r²SCAN's orbitals. That is for the whole cell of 64 sites at 500 eV, without the cores' correlation, at the one k-point (½, ½, 0).", "known_error": "It missed 19 measured barriers in covalent semiconductors by 0.11 eV on average (at worst 0.78 too low). Another k-point moved its change by up to 0.24 eV in a test with a small gap, and by 0.03 or less in four others.", "barrier_eV": 1.22, "each_run_with_its_scf": ["16.2 minutes on 32 vCPUs, with 19 GiB", "14.8 minutes on 32 vCPUs, with 19 GiB"]}, {"method": "RPA+ on HSE06's orbitals", "program": "dft", "how": "HSE06's value, plus the change from HSE06 to exact exchange with random-phase correlation and a local short-range correction, evaluated once on HSE06's orbitals. That is for the whole cell of 64 sites at 500 eV, without the cores' correlation, at the one k-point (½, ½, 0).", "known_error": "It missed 20 measured barriers in covalent semiconductors by 0.11 eV on average (at worst 0.77 too low). Other k-points moved its change by up to 0.05 eV in five hops in Si and Ge.", "barrier_eV": 1.21, "each_run_with_its_scf": ["20.6 minutes on 32 vCPUs, with 25 GiB", "20.7 minutes on 32 vCPUs, with 25 GiB"]}, {"method": "CCSD(T) embedded in RPA+", "program": "dft", "how": "The value in RPA+ on HSE06's orbitals, plus the change when coupled cluster with singles, doubles and perturbative triples replaces it for 80 electrons on and around 1 Ar, 6 Al and 4 As, in the same cell and at the same k-point. It keeps about 8 to 11 virtual natural orbitals for each occupied one, with an MP2 correction for more. The rest of the crystal stays in RPA+.", "known_error": "It missed 20 measured barriers in covalent semiconductors by 0.11 eV on average (at worst 0.73 too low). A larger region or more virtual orbitals moved it by up to 0.03 eV in five simple closed-shell hops.", "barrier_eV": 1.19, "each_run_with_its_scf_and_rpa": ["85.0 minutes on 60 vCPUs, with 53 GiB", "107.2 minutes on 60 vCPUs, with 53 GiB"]}], "warnings_in_those_runs": {"correlation_precision": "With these settings, the correlated method runs partly below double precision."}, "structures": {"about": "r²SCAN's places in the smaller cell, in Å, of the atoms near the change, at the minimum and then at the saddle, where like atoms are paired by nearness. The saddle needn't lie beside the minimum, so the arrows needn't show a single hop, and an atom's periodic image may be nearer to the guest than the place that is shown. A star marks CCSD(T)'s region.", "unit_cell_ang": [[5.678, 0.0, 0.0], [0.0, 5.678, 0.0], [0.0, 0.0, 5.678]], "supercell_ang": [[0.0, -11.356, 0.0], [-11.356, 0.0, 0.0], [0.0, 0.0, -11.356]], "atoms": ["Ar* 0.00 0.00 0.00 → 0.21 -0.85 0.21", "Al* 1.50 -1.50 1.50 → 1.92 -0.90 1.92", "As* 0.00 -2.94 0.00 → -0.63 -3.50 -0.62", "Al* -1.44 -4.29 1.43 → -1.49 -4.31 1.40", "Al* 1.43 -4.29 -1.43 → 1.40 -4.31 -1.48", "As* 2.89 -2.89 2.90 → 2.84 -2.89 2.84", "Al* -1.50 -1.50 -1.50 → -1.64 -1.55 -1.64", "As* 0.00 0.00 2.95 → 0.01 0.15 3.05", "As* 2.95 0.00 0.00 → 3.05 0.15 0.02", "Al* 1.50 1.50 -1.50 → 1.43 1.44 -1.44", "Al* -1.50 1.50 1.50 → -1.44 1.44 1.44", "As 0.00 0.00 -2.95 → -0.04 -0.01 -2.85", "As 0.00 2.95 0.00 → 0.00 2.84 0.00", "As -2.95 0.00 0.00 → -2.86 -0.01 -0.04", "As 0.00 -5.67 -2.86 → 0.04 -5.76 -2.92", "As -2.86 -5.67 0.00 → -2.92 -5.76 0.04"]}, "run_times": ["r²SCAN single point, in the DFT code, 2 runs (65 atoms): 19 to 26 s each on 16 vCPUs (AMD EPYC).", "HSE06 single point, in the DFT code, 2 runs (65 atoms): 123 to 131 s each on 16 vCPUs (AMD EPYC).", "RPA+ single point on r²SCAN's orbitals, in the DFT code, 2 runs (65 atoms): 890 to 975 s each on 32 vCPUs (AMD EPYC).", "RPA+ single point on HSE06's orbitals, in the DFT code, 2 runs (65 atoms): 1,240 to 1,243 s each on 32 vCPUs (AMD EPYC).", "CCSD(T) within RPA+ single point on HSE06's orbitals, in the DFT code, 2 runs (65 atoms): 5,101 to 6,430 s each on 60 vCPUs (Intel Xeon)."]}